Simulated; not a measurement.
{"formula": "Fr2LiEuAt6", "space_group": "Fm-3m", "property": "orbital make-up of the electronic states", "method": {"name": "r²SCAN+rVV10, with Löwdin's projections of the states", "program": "our DFT code", "known_error": "In our tests on 61 crystals, our DFT code and VASP agreed within 0.05 eV on a centre and 1 point on a share nine times in ten, but another choice of orbitals often changes a share by 10 to 60% of itself, and typically moves a centre by 0.1 eV, or by 0.3 for an early metal's d and 0.7 for a metal's p."}, "notes": ["Our DFT code projects the states on free atoms' orbitals, made orthogonal by Löwdin's method, and our own script averages over energy, so counts and shares are approximate.", "A shell's centre is the mean energy of the middle 80% of its filled states, over all its element's atoms, and its marks are the means around their 10% and 90% points. Its count includes its share of the bonds, so a formally empty shell has one too.", "Energies are from the Fermi level, and states are counted down to −12 eV, or −17 for Eu 5d and At 6p. A shell may have gaps between its marks, so its centre is a mean and needn't be a level. Weight in a distant band can pull a mark far out, and the centre too.", "Densities of states are of both spins, and are converged to about 5%, except beside narrow peaks and in dips. Those at the Fermi level are averaged over about 0.1 eV, so beside a steep edge they take in its tail.", "The empty d shell of Fr isn't projected on, though those of Ca, Sr and Ba are. So the other atoms' figures take in part of that weight, and can read up to about a fifth higher than they would beside one of those three.", "The rest of the states lies in shells that aren't named, such as most elements' outer s, or in no orbital, as between the atoms. Most metals' empty p shells aren't projected on, so their neighbours' counts and shares take in part of that weight.", "The d shell of Eu is wide enough to take in part of the neighbours' states, so its weight in the filled states and at the Fermi level can be too high.", "These states are calculated without spin–orbit coupling, which would split At 6p and Eu 4f.", "The remaining notes are on the crystal's structure and ground state.", "Nearly all the compounds of At and Fr from which the hull is built are copies of like elements' compounds, so a missing competing phase is likelier than usual.", "r²SCAN puts Eu's filled 4f levels too high, which narrows the gap of a compound of divalent Eu or closes it, and its volume can be 5% too small. Spin–orbit coupling, left out unless a result names it, is strong in At. In our r²SCAN tests it raised four astatides' formation energies by 0.2 eV per At atom, lowered KAtF₄'s by as much, and narrowed the astatides' gaps by up to 0.9 eV."], "caution": "The crystal's structure or ground state is in some doubt; see the notes after the results.", "values": {"filled_shells": {"Eu 5d": {"electrons_per_atom": 1.7, "centre_eV": -2.82, "lower_mark_eV": -13.5, "upper_mark_eV": -0.9}, "Eu 4f": {"electrons_per_atom": 6.6, "centre_eV": -0.71, "lower_mark_eV": -1.1, "upper_mark_eV": -0.3}, "At 6p": {"electrons_per_atom": 5.4, "centre_eV": -1.29, "lower_mark_eV": -2.4, "upper_mark_eV": -0.3}}, "states_at_the_fermi_level_per_eV_per_atom": 0.76, "mean_states_per_eV_per_atom_in_ranges_from_the_fermi_level": {"−1.5 to 0 eV": 1.82, "−0.3 to 0 eV": 1.2, "0 to 0.3 eV": 0.33, "0 to 1.5 eV": 0.067}, "shares_at_the_fermi_level_percent": {"At 6p": 69, "Eu 4f": 30, "the rest": 1}, "states_at_the_fermi_level_per_eV_per_atom_of_its_element": {"Eu 5d": 0.023, "Eu 4f": 2.24, "At 6p": 0.88}}, "structure": {"cell": {"a": 12.326}, "sites": [["Fr", "8c", 0.25, 0.25, 0.25], ["Li", "4a", 0, 0, 0], ["Eu", "4b", 0.5, 0.5, 0.5], ["At", "24e", 0.2426, 0, 0]], "relaxed_in": "r²SCAN+rVV10", "starting_structure": "a guess, made by putting other elements into another crystal's structure, with its cell estimated from like compounds, by learned potentials and a fit to DFT's volumes"}, "ground_state": {"method": "r²SCAN+rVV10", "program": "our DFT code", "energy_above_hull_meV_per_atom": 17, "magnetic_order": "ferromagnetic", "kind_of_order_is_decided_in_this_method": false}, "notes_on_the_results": {"notes": ["Within 1.5 eV of the Fermi level the density of states, per eV and atom and averaged over about 0.1 eV, is highest (2.55) at −0.55 eV. It stays above half of that from −1.43 to −0.23 eV. Within 1.5 eV of the Fermi level it is lowest (0.000) at the upper end of that range.", "The remaining notes are on the crystal's structure and ground state.", "A distortion to a lower symmetry strains the crystal by up to 1.5%, which is averaged out in the structure that is given.", "r²SCAN+rVV10 can choose the wrong magnetic order in a metal."]}, "run_times": {"this_property": ["Our DFT code, r²SCAN+rVV10 single point with density of states (40 atoms, 75 k-points, 320-point k-mesh for the density of states, spin-polarised): 44 min on 32 vCPUs (Intel Xeon)."]}}